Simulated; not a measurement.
{"material": "C222₁ BaNb₂O₆(001) on R-3m LaCuO₂(01-12)", "family": "junctions of semiconductors and insulators", "design": {"substrate": "LaCuO2", "film": "BaNb2O6", "fit": 1}, "method": "One abrupt interface between two stoichiometric slabs in vacuum, at 0 K, with the film strained to the substrate. Indices are on the axes of each space group's standard setting. Each crystal was relaxed beforehand in r²SCAN+rVV10 in VASP. The learned potential PET-MAD ranked its faces and endings, and with D3 chose the arrangement, and but for magnetic metals and some other magnets set the film's thinning and inner displacements and each slab's far face, which DFT holds as they are. r²SCAN+rVV10 in our DFT code (PAW, 480 eV, dipole correction) relaxed up to 6 Å on each side of the interface, and the same atoms of each slab alone, for up to three pairs of endings. The values are those of the pair with the highest work of separation less the cost of its two cuts, which is the potential's less what the bare slabs gain in DFT. Band edges are those of the unstrained bulk crystals in HSE06, plus any spin–orbit shift from r²SCAN in VASP, lined up by the atoms' potentials in each slab's middle, and followed to the interface along any field there.", "check_against_measurements": {"summary": "The valence offsets were compared with published measurements on 103 pairs, whatever face was measured, and the conduction offsets on 40, many of them derived from measured gaps. They were 0.91 and 0.93 eV off (root mean square). Half of the valence offsets were within 0.38 eV, but 19 missed by over 1 eV, and the worst by 3.9 eV. Sorted afterwards, those with a face that is said to be made neutral by a partly filled plane, or with a warning of a field, did no better than predicting no change, and those with a gap of over 6 eV were about 1.2 eV off. The work and the dipole are unchecked. About a fifth of the library was added after this comparison: most of its magnets, ordered alloys and semimetals, every crystal of over 24 atoms, and those with Pr, Nd or a noble gas.", "properties": {"valence offset": {"bar": "missed, with a mean error in a change of 0.92 eV, against a bar of 0.35 and 1.76 for predicting no change", "least_change_taken_as_resolved": "0.95 eV"}, "conduction offset": {"bar": "missed, with a mean error in a change of 0.70 eV, against a bar of 0.35 and 1.42 for predicting no change", "least_change_taken_as_resolved": "0.95 eV"}}}, "known_limit": "Our DFT code often warns that a k-mesh, which is shifted off Γ, lacks the crystal's symmetry. For 107 bulk crystals with that warning, the HSE06 gaps were within 0.1 eV of VASP's. Its effect on the slabs is untested.", "warnings": ["Only those faces of BaNb₂O₆ that have small cells were tried, so it may have one of lower energy.", "Nothing tests how far the two crystals would react in time, or whether this interface could be grown. Other faces, endings or oxygen contents can give very different values."], "caution": "Some of these results are doubtful; see the notes after them.", "substrate": {"formula": "LaCuO2", "space_group": "R-3m", "lattice_lengths_A": [3.832, 3.832, 16.906], "face": "(01-12)", "cells_in_the_ending": 1, "outer_planes_before_relaxing": "O, LaCu at 0.7 Å, O at 1.3 Å", "on_the_relaxed_bare_face": "each element's outermost atom lies at a depth of 0.0 Å for O, 0.5 Å for La and 0.6 Å for Cu", "hse06_gap_eV": 3.82, "r2scan_rvv10_gap_without_spin_orbit_coupling_eV": 2.72, "spin_orbit_coupling_included": true, "bare_ionisation_energy_eV": 5.32, "bare_electron_affinity_eV": 1.51}, "film": {"formula": "BaNb2O6", "space_group": "C222_1", "lattice_lengths_A": [7.748, 12.237, 10.291], "face": "(001)", "cells_in_the_ending": 1, "outer_planes_before_relaxing": "O₃, Nb₂ at 0.4 Å, O at 0.9 Å, O₂ at 1.2 Å", "on_the_relaxed_bare_face": "each element's outermost atom lies at a depth of 0.0 Å for O, 0.7 Å for Nb and 4.1 Å for Ba", "note": "The lattice lengths are the unstrained crystal's, and the bare levels the strained film's.", "hse06_gap_eV": 4.34, "r2scan_rvv10_gap_without_spin_orbit_coupling_eV": 3.36, "spin_orbit_coupling_included": true, "bare_ionisation_energy_eV": 7.99, "bare_electron_affinity_eV": 3.65}, "fit": "1 cell of BaNb₂O₆(001) on 2 of LaCuO₂(01-12), with [1-10] along [20-2-1], in 46.4 Å² and 120 atoms; the film is strained by −1.1% and −1.1% in the plane and +0.9% along its normal", "values": {"valence_offset_eV": -1.32, "conduction_offset_eV": -0.8, "work_of_separation_J_per_m2": 2.17, "shortest_distance_across_A": 1.99, "interface_dipole_eV": 1.34, "alignment": "staggered (type II), with the lower conduction edge in BaNb₂O₆ and the higher valence edge in LaCuO₂"}, "standard_errors": {"valence_offset_eV": 0.06, "conduction_offset_eV": 0.06, "interface_dipole_eV": 0.06}, "definitions": {"valence_offset_eV": "The film's valence edge less the substrate's.", "conduction_offset_eV": "The film's conduction edge less the substrate's.", "work_of_separation_J_per_m2": "The energy to part the interface into two relaxed slabs, with the film still strained.", "shortest_distance_across_A": "The shortest distance between an atom of the substrate and one of the film.", "interface_dipole_eV": "How far joining raises the film's levels against the substrate's, from where a common vacuum level puts them.", "standard_errors": "Rough allowances for tied endings, a field in a slab, charge in r²SCAN's bands or a semimetal's gap on the k-mesh. They aren't statistical, and leave out the method's own error."}, "search": ["the learned potential PET-MAD, with D3's dispersion, relaxed 48 placings of 3 pairs of endings, and has a work of separation of 2.20 J/m² for this one", "LaCuO₂ ends, before relaxing and in one cell of its face, in O, LaCu at 0.7 Å, O at 1.3 Å", "BaNb₂O₆ ends, before relaxing and in one cell of its face, in O₃, Nb₂ at 0.4 Å, O at 0.9 Å, O₂ at 1.2 Å", "BaNb₂O₆ is chiral, and the search may have laid it in either hand"], "other_endings": ["in the same DFT with BaNb₂O₆ ending in BaO, O₃ at 1.4 Å, Nb₂ at 1.8 Å, O at 2.2 Å (the cut goes through a plane of Ba₂O₂, and leaves it partly filled, with BaO), which ranks 1.33 J/m² behind: valence offset −1.94 eV, conduction offset −1.41 eV, dipole −0.57 eV and work of separation 0.83 J/m², with a bare ionisation energy of 6.68 eV for BaNb₂O₆ and O–La nearest across (its joined cell's furthest atom, of O, moved 0.52 Å; less sure, for a field in a slab)", "in the same DFT with BaNb₂O₆ ending in BaO, O₃ at 1.4 Å, Nb₂ at 1.8 Å, O at 2.2 Å (the cut goes through a plane of Ba₂O₂, and leaves it partly filled, with BaO), which ranks 1.33 J/m² behind: valence offset −1.93 eV, conduction offset −1.40 eV, dipole −0.58 eV and work of separation 0.83 J/m², with a bare ionisation energy of 6.67 eV for BaNb₂O₆ and O–La nearest across (its joined cell's furthest atom, of O, moved 0.52 Å; less sure, for a field in a slab)"], "bonding": "shortest distance across 1.99 Å (Nb–O, the film's atom first); contacts within 1.17 times their covalent radii and 0.7 Å of both atoms' shortest: Nb–O 4.3 per nm² at 1.99 Å, O–La 12.9 per nm² at 2.58–2.73 Å", "structure": {"cell_A": [[3.832, 6.054, 0.0], [-3.832, 6.054, 0.0], [0.0, 0.0, 50.4]], "symbols": "O La Cu O O La Cu O O La Cu O O La Cu O O La Cu O O La Cu O O La Cu O O La Cu O O La Cu O O La Cu O O La Cu O O La Cu O O Ba Ba O O O O Nb Nb O O O O Nb Nb O O O O Ba Ba O O O O Nb Nb O O O O Nb Nb O O O O Ba Ba O O O O Nb Nb O O O O Nb Nb O O O O Ba Ba O O O O Nb Nb O O O O Nb Nb O O O", "substrate_atoms": 48, "positions_from_the_learned_potential_A": [[0.0, 4.65, 6.87], [1.92, 5.85, 7.36], [0.01, 2.96, 7.45], [0.01, 7.3, 7.95], [1.92, 5.86, 9.71], [0.0, 1.18, 10.35], [1.92, 4.19, 10.37], [-1.92, 8.56, 11.02], [0.0, 1.06, 12.78], [-1.92, 8.47, 13.44], [-0.0, 5.44, 13.44], [-0.0, 9.82, 14.1], [-1.92, 8.33, 15.87], [-0.0, 3.63, 16.53], [-1.92, 6.66, 16.53], [1.92, 4.98, 17.19], [0.0, 3.55, 18.97], [1.91, 5.08, 19.57], [0.01, 1.94, 19.83], [-0.01, 6.26, 20.43], [1.97, 4.28, 21.72], [-0.0, 11.57, 22.87], [-1.65, 8.52, 21.89], [-1.7, 7.0, 22.99], [0.0, 10.7, 6.87], [-1.91, 5.85, 7.36], [0.01, 9.02, 7.45], [0.01, 1.24, 7.95], [-1.91, 5.86, 9.71], [0.0, 7.24, 10.35], [-1.91, 4.19, 10.37], [1.92, 8.56, 11.02], [0.0, 7.12, 12.78], [1.92, 8.47, 13.44], [-0.0, 11.5, 13.44], [-0.0, 3.77, 14.1], [1.92, 8.33, 15.87], [-0.0, 9.68, 16.53], [1.92, 6.66, 16.53], [-1.92, 4.98, 17.19], [-0.0, 9.59, 18.97], [-1.92, 5.08, 19.57], [-0.01, 7.98, 19.83], [-0.0, 0.27, 20.55], [-1.99, 4.27, 21.72], [-0.01, 5.07, 22.96], [1.61, 8.51, 21.9], [1.68, 7.0, 23.01], [-1.7, 7.25, 43.52], [-0.01, 11.79, 43.18], [-0.0, 5.27, 43.09], [1.67, 7.26, 43.53], [-0.02, 2.33, 42.25], [-2.17, 4.02, 42.15], [2.15, 4.01, 42.14], [1.87, 8.14, 41.92], [-1.89, 8.12, 41.9], [-0.02, 7.88, 41.39], [2.34, 6.43, 40.99], [-2.39, 6.43, 40.98], [-0.01, 5.0, 40.56], [-1.86, 4.73, 40.13], [1.96, 4.71, 40.12], [-1.7, 2.85, 39.85], [1.66, 2.84, 39.85], [-0.01, 10.57, 39.74], [1.6, 5.53, 38.38], [-0.01, 1.3, 38.37], [-0.02, 8.02, 38.37], [-1.64, 5.54, 38.37], [-0.02, 10.62, 37.01], [-1.69, 2.86, 36.91], [1.63, 2.88, 36.9], [-2.02, 4.75, 36.58], [1.78, 4.8, 36.54], [-0.03, 5.08, 36.15], [-2.4, 6.49, 35.78], [2.39, 6.5, 35.78], [-0.03, 7.94, 35.42], [1.76, 8.15, 35.0], [-2.05, 8.2, 34.96], [-2.18, 4.04, 34.67], [2.15, 4.07, 34.67], [-0.02, 2.39, 34.54], [-1.64, 7.43, 33.19], [-0.03, 11.66, 33.18], [-0.03, 4.94, 33.18], [1.6, 7.42, 33.18], [-0.03, 2.34, 31.82], [-2.19, 4.05, 31.71], [2.16, 4.02, 31.71], [1.98, 8.21, 31.39], [-1.82, 8.16, 31.35], [-0.01, 7.88, 30.96], [2.36, 6.47, 30.59], [-2.43, 6.47, 30.59], [-0.01, 5.03, 30.23], [-1.8, 4.81, 29.81], [2.01, 4.76, 29.77], [-1.69, 2.87, 29.48], [1.64, 2.84, 29.48], [-0.02, 10.57, 29.35], [1.56, 5.54, 28.0], [-0.02, 1.31, 28.02], [-0.01, 8.04, 28.02], [-1.6, 5.55, 27.99], [-0.02, 10.6, 26.65], [-1.61, 2.91, 26.5], [1.61, 2.92, 26.51], [-2.08, 4.79, 26.23], [1.72, 4.82, 26.18], [-0.02, 5.15, 25.59], [-2.44, 6.58, 25.51], [2.45, 6.55, 25.52], [0.01, 8.0, 25.0], [2.05, 8.18, 24.58], [-1.79, 8.16, 24.61], [-2.22, 4.11, 24.33], [2.2, 4.12, 24.33], [-0.01, 2.49, 24.0]], "relaxed_positions_A": [[0.0, 4.65, 6.87], [1.92, 5.85, 7.36], [0.01, 2.96, 7.45], [0.01, 7.3, 7.95], [1.92, 5.86, 9.71], [0.0, 1.18, 10.35], [1.92, 4.19, 10.37], [-1.92, 8.56, 11.02], [0.0, 1.06, 12.78], [-1.92, 8.47, 13.44], [0.0, 5.44, 13.44], [0.0, 9.82, 14.1], [-1.92, 8.33, 15.87], [0.0, 3.63, 16.53], [-1.92, 6.66, 16.53], [1.92, 4.98, 17.19], [0.0, 3.54, 19.01], [1.91, 5.05, 19.59], [0.01, 1.94, 19.87], [-0.0, 6.26, 20.47], [1.98, 4.24, 21.73], [-0.0, 11.55, 22.88], [-1.61, 8.48, 21.9], [-1.7, 6.99, 23.02], [0.0, 10.7, 6.87], [-1.91, 5.85, 7.36], [0.01, 9.02, 7.45], [0.01, 1.24, 7.95], [-1.91, 5.86, 9.71], [0.0, 7.24, 10.35], [-1.91, 4.19, 10.37], [1.92, 8.56, 11.02], [0.0, 7.12, 12.78], [1.92, 8.47, 13.44], [0.0, 11.5, 13.44], [0.0, 3.77, 14.1], [1.92, 8.33, 15.87], [0.0, 9.68, 16.53], [1.92, 6.66, 16.53], [-1.92, 4.98, 17.19], [-0.0, 9.57, 18.99], [-1.91, 5.04, 19.59], [-0.01, 7.97, 19.86], [0.0, 0.25, 20.56], [-1.99, 4.23, 21.73], [-0.01, 5.04, 22.99], [1.55, 8.47, 21.91], [1.68, 6.98, 23.05], [-1.69, 7.26, 43.55], [-0.0, 11.81, 43.21], [0.01, 5.29, 43.12], [1.68, 7.27, 43.56], [-0.01, 2.34, 42.29], [-2.16, 4.04, 42.18], [2.16, 4.03, 42.17], [1.88, 8.15, 41.95], [-1.88, 8.14, 41.94], [-0.01, 7.89, 41.42], [2.35, 6.45, 41.03], [-2.38, 6.44, 41.02], [-0.0, 5.02, 40.59], [-1.85, 4.74, 40.17], [1.97, 4.72, 40.16], [-1.69, 2.86, 39.89], [1.67, 2.86, 39.89], [-0.0, 10.59, 39.77], [1.61, 5.54, 38.41], [-0.0, 1.31, 38.4], [-0.01, 8.03, 38.4], [-1.63, 5.55, 38.41], [-0.0, 10.63, 37.04], [-1.68, 2.87, 36.94], [1.64, 2.9, 36.93], [-2.01, 4.76, 36.61], [1.79, 4.81, 36.58], [-0.02, 5.09, 36.18], [-2.39, 6.5, 35.81], [2.4, 6.51, 35.82], [-0.02, 7.95, 35.46], [1.78, 8.16, 35.03], [-2.04, 8.21, 35.0], [-2.17, 4.05, 34.7], [2.16, 4.08, 34.7], [-0.01, 2.41, 34.58], [-1.63, 7.44, 33.22], [-0.02, 11.67, 33.22], [-0.01, 4.95, 33.21], [1.61, 7.43, 33.22], [-0.02, 2.36, 31.85], [-2.18, 4.06, 31.75], [2.17, 4.03, 31.74], [1.99, 8.23, 31.42], [-1.81, 8.18, 31.39], [-0.0, 7.89, 30.99], [2.37, 6.48, 30.62], [-2.42, 6.48, 30.62], [0.0, 5.04, 30.27], [-1.79, 4.82, 29.84], [2.02, 4.77, 29.81], [-1.68, 2.88, 29.51], [1.65, 2.85, 29.51], [-0.01, 10.58, 29.38], [1.57, 5.54, 28.04], [-0.01, 1.33, 28.02], [0.0, 8.06, 28.02], [-1.6, 5.55, 28.03], [-0.02, 10.62, 26.67], [-1.62, 2.92, 26.51], [1.63, 2.94, 26.52], [-2.07, 4.81, 26.24], [1.73, 4.85, 26.2], [-0.03, 5.18, 25.65], [-2.45, 6.61, 25.55], [2.44, 6.58, 25.56], [0.01, 8.04, 24.97], [2.04, 8.2, 24.58], [-1.81, 8.18, 24.61], [-2.2, 4.15, 24.34], [2.18, 4.15, 24.35], [-0.0, 2.5, 23.99]], "largest_force_eV_per_A": 0.017}, "notes_on_the_results": {"warnings": ["The slab of BaNb₂O₆ carries a field, by which its levels are put 0.40 eV lower at the interface than in its middle. The values are less sure for that.", "In the slab of BaNb₂O₆, the elements' potentials have shifted from the bulk's by amounts that differ by 0.26 eV, and their mean places its edges."]}, "run_times": ["structure search with the learned potential PET-MAD and D3 (120 atoms): 392 s on 16 vCPUs (AMD EPYC).", "r²SCAN+rVV10 potentials and edges of a bulk crystal in our DFT code, 2 runs (4 to 36 atoms): 9 to 14 s each on 16 vCPUs (AMD EPYC, Intel Xeon).", "HSE06 band edges of a bulk crystal in our DFT code (4 atoms): 7 s on 16 vCPUs (AMD EPYC).", "HSE06 band edges of a bulk crystal in our DFT code (36 atoms): 18 s on 60 vCPUs (AMD EPYC).", "r²SCAN+rVV10 relaxation of a slab in our DFT code, 7 runs (48 to 120 atoms): 120 to 1,095 s each on 16 vCPUs (AMD EPYC, Intel Xeon).", "r²SCAN+rVV10 single point of a slab in our DFT code, 7 runs (48 to 120 atoms): 32 to 250 s each on 16 vCPUs (AMD EPYC, Intel Xeon)."]}